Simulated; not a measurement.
{"property": "nucleation of a metal on a surface: a small cluster, flat against heaped", "metal": "Sb", "atoms": 5, "substrate": "Ru(0001)", "series": ["Sb clusters on Ru(0001), by the number of atoms", "Clusters of 5 atoms on Ru(0001), by the metal", "Clusters of 5 Sb atoms, by the substrate"], "slab": "The slab was cut from the bulk crystal, and its lowest 32 atoms are held. Its cell has 64 atoms.", "method": "Plane-wave PAW DFT, with a dipole correction, a 3×3 k-mesh and 0.15 eV of Gaussian smearing, from which the energies are extrapolated to none. r²SCAN+rVV10 (cutoff 450 eV) chose the structures. RPBE (420 eV) and PBEsol (420 eV) relaxed those again wherever they give a value, with no wider search. Each of these has its own lattice constant, with r²SCAN+rVV10's c/a. In the DFT code each final energy had a search for lower electronic states with collinear spins, which doesn't try every magnetic order. There is no spin–orbit, zero-point or thermal term, and no vibrations were calculated. The free atom is in each method's lowest state, which needn't be the real atom's.", "search": "The learned potentials PET-MAD-S v1.6.0 and PET-OMat-S v1.0.0 (with D3) relaxed 240 random, grown and altered starts, and any that split or came within 4.3 Å of its periodic image was dropped. r²SCAN+rVV10 at 450 eV on a 2×2 k-mesh shifted off Γ began to relax 13 of their low structures, and went on with 5, of which 3 had the full settings. A potential also chose some of the relaxations' steps, but every structure here ends on DFT's own forces (at most 0.06 eV/Å, or 0.08 in the other relaxed methods).", "definitions": "A cluster is heaped if an atom sits on top of others, or stands over 1.2 Å above one and clearly further from the slab, so an upright one counts. Any other is called flat, and can be tilted, puckered or even three-dimensional. Either may be a saddle. One under which a bond of the slab has parted counts apart, as reacted. Reactions, alloying and defects weren't searched for. But for their difference, the energies are of the lower of flat and heaped, and a positive binding is a gain.", "known_errors": "This method missed our own marks against measurements. In r²SCAN+rVV10, dimers' binding on metals had a median error of 47% (0.09 eV; always guessing the measured median gives 34%), too strong in 6 of 14, with the right sign in 10 of 11 changes over 0.1 eV. Lone atoms' binding, nearly all on metals, had a median error of 26% (0.53 eV; always guessing the measured median gives 15%), too strong in 21 of 26, with the right sign in 48 of 62 changes over 0.1 eV. Whether the flat cluster of six is the lower gave the observed wetting in 50 of 59 pairs, and wrongly said 'wets' in 9 and 'does not wet' in 0, while guessing that metals alone are wetted gets 50. No nitride, silica or passivated face was among these. A search of twice the effort from another seed, on 25 random pairs of this sort, ended over 0.1 eV lower for 8 of 129 structures and as much higher for 1 (by at most 1.2 eV, or 11% of that one's binding against free atoms). It found 6 forms that the first hadn't, and missed 3. With a denser mesh (and a metal one layer thicker) or a wider sheet, the binding per atom of 12 clusters of four against free atoms moved by at most 0.09 eV (2%). Heaped less flat moved by at most 0.11 eV (10% of its mean size), but for one case whose new search missed the lowest heap, by 2.0 eV.", "doubts": ["Some of these results are doubtful; see the notes after them."], "energies_eV": {"heaped less flat, for the whole cluster (positive if flat is lower)": {"r²SCAN+rVV10": 3.23, "RPBE": 2.75, "PBEsol": 2.96}, "binding per atom, against lone adatoms": {"r²SCAN+rVV10": 0.0, "RPBE": -0.02, "PBEsol": 0.04}, "binding of the last atom, against a lone adatom": {"r²SCAN+rVV10": -0.07, "RPBE": -0.11, "PBEsol": -0.03}, "binding per atom, against free atoms": {"r²SCAN+rVV10": 4.71, "RPBE": 3.91, "PBEsol": 4.94}, "binding against two clusters, of 3 and 2 atoms": {"r²SCAN+rVV10": -0.16, "RPBE": -0.23, "PBEsol": -0.12}}, "agreement_on_the_sign": {"heaped less flat, for the whole cluster (positive if flat is lower)": "all 3 methods agree", "binding per atom, against lone adatoms": "too close to tell, as a value is within 0.04 eV of zero"}, "structures_in_r²SCAN+rVV10": {"surface_cell_ang": [[10.79, 0.0], [5.39, 9.34]], "flat": {"shape": "planar", "raised_atoms": 0, "distances_between_neighbours_ang": [3.14, 3.31, 3.32, 3.34], "each_atom's_nearest_in_the_slab_ang": ["Ru 2.62, Ru 2.69, Ru 2.70", "Ru 2.60, Ru 2.70, Ru 2.72", "Ru 2.61, Ru 2.64, Ru 2.77", "Ru 2.62, Ru 2.66, Ru 2.70", "Ru 2.60, Ru 2.71, Ru 2.76"], "heights_over_the_clean_slab's_highest_atom_but_H_ang": [2.21, 2.19, 2.18, 2.18, 2.2], "largest_move_of_a_slab_atom_but_H_ang": 0.07, "bader_charge_e": 0.93, "atoms'_Hirshfeld_moments_muB": [0.0, 0.0, 0.0, 0.0, 0.0], "moment_of_the_cell_muB": 0.0, "work_function_eV": 4.73, "binding_within_the_cluster_lifted_off_and_frozen_eV": 5.03, "binding_of_that_frozen_cluster_to_the_slab_eV": 18.54, "distance_to_its_periodic_image_ang": 5.0, "atoms_from_its_middle_ang": ["Sb 0.30 -2.50 0.02", "Sb -2.56 -0.85 -0.01", "Sb 1.49 1.75 -0.01", "Sb -2.46 2.47 -0.01", "Sb 3.22 -0.87 0.01"], "nearest_slab_atoms_ang": ["Ru 4.40 -1.59 -2.19", "Ru -3.80 -1.60 -2.17", "Ru 1.65 3.18 -2.19", "Ru 0.30 -3.92 -2.18", "Ru -3.77 3.11 -2.18", "Ru 0.30 0.78 -2.16", "Ru -1.05 3.12 -2.17", "Ru 1.63 -1.58 -2.13", "Ru -1.02 -1.56 -2.13", "Ru -2.38 0.80 -2.14", "Ru 3.01 0.79 -2.12"]}, "heaped": {"shape": "three-dimensional", "raised_atoms": 1, "distances_between_neighbours_ang": [2.97, 2.98, 2.98, 3.0, 3.18, 3.2, 3.51, 3.55], "each_atom's_nearest_in_the_slab_ang": ["Ru 2.58, Ru 2.69, Ru 2.76", "Ru 2.58, Ru 2.68, Ru 2.77", "Ru 2.59, Ru 2.71, Ru 2.73", "Ru 2.60, Ru 2.72, Ru 2.72", "Ru 4.11"], "heights_over_the_clean_slab's_highest_atom_but_H_ang": [2.2, 2.2, 2.22, 2.22, 4.0], "largest_move_of_a_slab_atom_but_H_ang": 0.13, "bader_charge_e": 0.72, "atoms'_Hirshfeld_moments_muB": [0.0, 0.0, 0.0, 0.0, 0.0], "moment_of_the_cell_muB": 0.0, "work_function_eV": 4.28, "binding_within_the_cluster_lifted_off_and_frozen_eV": 8.11, "binding_of_that_frozen_cluster_to_the_slab_eV": 12.23, "distance_to_its_periodic_image_ang": 6.2, "atoms_from_its_middle_ang": ["Sb 0.72 2.27 -0.37", "Sb 2.33 -0.49 -0.37", "Sb -0.75 -2.26 -0.35", "Sb -2.32 0.50 -0.35", "Sb 0.03 -0.01 1.44"], "nearest_slab_atoms_ang": ["Ru 3.42 -1.22 -2.58", "Ru 0.65 3.59 -2.58", "Ru -0.69 -3.57 -2.59", "Ru -3.44 1.19 -2.59", "Ru 2.02 1.18 -2.44", "Ru -2.05 -1.18 -2.47", "Ru -0.73 1.18 -2.45", "Ru 0.65 -1.21 -2.45"]}}, "lone_adatom": {"binding_against_the_free_atom_eV": {"r²SCAN+rVV10": 4.71, "RPBE": 3.93, "PBEsol": 4.91}, "in_r²SCAN+rVV10": {"each_atom's_nearest_in_the_slab_ang": ["Ru 2.64, Ru 2.64, Ru 2.64"], "heights_over_the_clean_slab's_highest_atom_but_H_ang": [2.09], "largest_move_of_a_slab_atom_but_H_ang": 0.1, "bader_charge_e": 0.18, "atoms'_Hirshfeld_moments_muB": [0.0], "moment_of_the_cell_muB": 0.0, "work_function_eV": 5.04}}, "free_atom's_unpaired_electrons": {"r²SCAN+rVV10": 3.0, "RPBE": 3.0, "PBEsol": 3.0}, "clean_slab_in_r²SCAN+rVV10": {"work_function_eV": 5.15}, "other_runs": "Those of the lone adatom, the clean slab and the other references are in this pair's record of two atoms, and each smaller cluster's in its own.", "notes_on_the_results": {"doubts": ["With 4 Sb a learned potential gave a lower structure that came too near its periodic image, such as an endless chain, so a larger cell may hold a lower and longer shape.", "The program questioned the state or energy of the heaped cluster in r²SCAN+rVV10 (unconfirmed_nonmagnetic_state)."]}, "run_times": ["search for a cluster's structures on the learned potential PET-MAD-S v1.6.0 (69 atoms): 559 s on 8 vCPUs (AMD EPYC).", "search for a cluster's structures on the learned potential PET-OMat-S v1.0.0 (69 atoms): 353 s on 8 vCPUs (AMD EPYC).", "r²SCAN+rVV10 points of a first look at a cluster (first steps chosen on PET-MAD-S v1.6.0, corrected to them), in the DFT code, 8 runs (69 atoms): 66 to 274 s each on 8 vCPUs (AMD EPYC, Intel Xeon).", "r²SCAN+rVV10 points of a first look at a cluster (first steps chosen on PET-OMat-S v1.0.0, corrected to them), in the DFT code, 5 runs (69 atoms): 60 to 267 s each on 8 vCPUs (AMD EPYC, AMD EPYC 9755, Intel Xeon).", "r²SCAN+rVV10 points that relax a cluster, with the search for lower states (first steps chosen on PET-MAD-S v1.6.0, corrected to them), in the DFT code, 2 runs (69 atoms): 776 to 2,501 s each on 16 vCPUs (AMD EPYC, Intel Xeon).", "r²SCAN+rVV10 points that relax a cluster, with the search for lower states (first steps chosen on PET-OMat-S v1.0.0, corrected to them), in the DFT code (69 atoms): 1,150 s on 16 vCPUs (AMD EPYC 9R45).", "RPBE points that relax a cluster, with the search for lower states (first steps chosen on PET-MAD-S v1.6.0, corrected to them), in the DFT code (69 atoms): 582 s on 16 vCPUs (Intel Xeon Platinum 8375C).", "PBEsol points that relax a cluster, with the search for lower states (first steps chosen on PET-MAD-S v1.6.0, corrected to them), in the DFT code (69 atoms): 239 s on 16 vCPUs (AMD EPYC).", "r²SCAN+rVV10 single points of a cluster lifted off its slab, with the search for lower states, in the DFT code, 2 runs (5 atoms): 130 to 239 s each on 8 vCPUs (AMD EPYC 9755).", "RPBE points that relax a cluster, with the search for lower states (first steps chosen on PET-OMat-S v1.0.0, corrected to them), in the DFT code (69 atoms): 324 s on 16 vCPUs (Intel Xeon).", "PBEsol points that relax a cluster, with the search for lower states (first steps chosen on PET-OMat-S v1.0.0, corrected to them), in the DFT code (69 atoms): 304 s on 16 vCPUs (AMD EPYC)."]}